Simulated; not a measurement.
{"reaction": "Sc(Me-amd)Cp2 + SiH4 → Sc(Me-amd)(SiH3)Cp + CpH", "what": "Silylation in the gas: the SiH3 of SiH4 takes the place of Cp on Sc, and that leaves with its H.", "abbreviations": {"Me-amd": "N,N'-dimethylacetamidinate, C4H9N2", "CpH": "cyclopentadiene, C5H6", "Cp": "cyclopentadienyl, C5H5"}, "about": "One reaction of two uncharged molecules in the gas. The first is a precursor for atomic layer or chemical vapour deposition, a fragment of one or the product of its earlier exchanges, and the other a co-reactant, etchant, by-product or radical that it may meet. Such reactions run where doses overlap, and are only analogues of those on a surface. The reaction was listed by rule, so the same pair may react faster in another way, and its molecules may never have been made. Each is taken as a monomer, though some, such as BH3 and many of Al's, dimerise. Formulas show which atoms are joined, and no multiple bonds.", "method": {"program": "PySCF 2.15.1, in Gaussian basis sets with density fitting. Elements beyond Kr have scalar-relativistic core potentials, and lighter ones no relativity.", "search": "The learned potential OrbMol-v2 searched each molecule's shapes, conformers and spins. It sought the path from random guesses with the bonds half made, and by drawing the free molecules together, and followed each saddle down on both sides. Isomers of one complex are taken to interconvert freely.", "structures": "The lowest few forms of each molecule and the lowest path's saddles were relaxed in ωB97X-D3(BJ), in def2-TZVP with def2-SVP on C and H. So were that path's intermediates, and the reactants' complex and the deepest one where the potential binds them by over 34 kJ/mol, in one whole spin. That functional also gave the harmonic vibrations (by finite differences), the dipoles, the Mayer bond orders and the Hirshfeld charges, whose free atoms are spherical, spin-restricted Hartree–Fock ones.", "energies": "Single points on those structures in def2-TZVPD, with no counterpoise correction. ωB97M-V is the main method, and each molecule has the spin that is lowest in it. Open shells are unrestricted, and so is a singlet saddle, pair's complex or molecule with a partly filled d shell, where ωB97X-D3(BJ) finds that lower. Those states were tested for stability only in that functional, from which the others start. The d⁰ molecules of Cr, Ru and Os were tested too, unless a doubt says otherwise, but are taken as open shells only where all four functionals prefer that by 8 kJ/mol or more, since exact exchange favours it. Other singlet molecules are restricted and untested. r²SCAN has no exact exchange, and usually puts barriers too low. Spin–orbit coupling is left out, but for the levels of free O, OH and halogen atoms, which are from separate first-order PBE0 runs in our DFT code.", "thermal_terms": "Ideal gases at 1 bar, of rigid rotors with unscaled harmonic vibrations, each in one conformer. The entropy of modes under about 100 cm⁻¹ is damped by Grimme's formula. All the methods share these terms.", "rates": "Transition-state theory from the free reactants over each saddle, with Eckart's tunnelling. That is in series with their meeting, as hard spheres 5 Å across, and with the products' parting, by detailed balance with such a meeting (or for a single product, with its falling apart at kT/h). They're forward rates, in the limit of high pressure, with any complex in a steady state. An error of 10 kJ/mol changes one eightfold at 300 °C. The shared entropies' error can be tenfold too, and isn't in the spread."}, "known_errors": ["Against measurements on small molecules, ωB97M-V missed three of our five marks. Its reaction enthalpies are off by 7 kJ/mol on average (8%) in 27 cases with no transition metal, which passed, and by 20 (24%) in 14 with one, which missed. Its 16 rates of abstraction are off threefold on average, which passed. Its 12 other rates are off twentyfold, and their changes between like cases by 106%, which missed. The worst are its only two of transition metals: Ti(NMe2)4 with NH3 is ten million times too slow, for no known reason, and Fe(CO)4 with H2, which changes spin, 20,000 times too fast. Its 20 activation energies are off by 7 kJ/mol (42%), which missed. In that order CCSD(T), which lacks that Ti case, is off by 6%, 16%, elevenfold, eightfold and 21%. Four more cases have no calculated rate. Nearly all the rates are of silanes and germanes, and none is of Mo, W, Ru, Rh or Ir, nor of an exchange between centres, a silylation, an addition to an oxo or a transfer of O.", "In 47 random cases with a rate, most of them small, a separate search from other random starts gave one over ten times higher in 1 (2%), by 300,000 times, and over ten times lower in 2.", "DFT refines only the potential's lowest saddle for a stage, unless that fails. "], "molecules": {"Sc(Me-amd)Cp2": {"spin": "singlet", "reacting_bonds": ["Sc–C 2.47 Å, order 0.37; summed over that group's 5 donor atoms, 1.74"], "charges_e": ["Sc +0.42"], "dipole_D": 2.59, "symmetry_number": 1}, "SiH4": {"spin": "singlet", "reacting_bonds": ["H–Si 1.48 Å, order 0.96"], "dipole_D": 0.0, "symmetry_number": 12}, "Sc(Me-amd)(SiH3)Cp": {"spin": "singlet", "reacting_bonds": ["Sc–Si 2.71 Å, order 0.84"], "charges_e": ["Sc +0.43"], "dipole_D": 5.8, "symmetry_number": 1}, "CpH": {"spin": "singlet", "reacting_bonds": ["H–C 1.11 Å, order 0.92"], "dipole_D": 0.49, "symmetry_number": 2}}, "reaction_enthalpy_at_298_K_kJ_mol": {"ωB97M-V": 185.6, "PW6B95-D3(BJ)": 189.0, "PBE0-D3(BJ)": 172.6, "r²SCAN-D4": 186.0, "range": "16.4 kJ/mol, 9% of their mean size", "signs": "agree"}, "of_which_zero_point_kJ_mol": 2.5, "ωB97M-V_reaction_free_energy_at_1_bar_kJ_mol": {"100 °C": 168.0, "200 °C": 163.5, "300 °C": 159.0, "400 °C": 154.5}, "paths": [{"whole_spin": "singlet", "tries": 160, "path": "The lowest found. A lower one may exist.", "stages": [{"imaginary_mode_cm-1": "283i", "enthalpy_over_the_free_reactants_at_298_K_kJ_mol": {"ωB97M-V": 186.9, "PW6B95-D3(BJ)": 168.5, "PBE0-D3(BJ)": 157.4, "r²SCAN-D4": 155.9, "range": "31.0 kJ/mol, 19% of their mean size", "signs": "agree"}, "of_which_zero_point_kJ_mol": 4.4, "entropy_at_298_K_J_mol_K": -162.2, "parting": ["Sc–C 2.60 Å, order 0.20; summed over that group's 5 donor atoms, 1.00", "H–Si 2.05 Å, order 0.21"], "forming": ["Sc–Si 2.79 Å, order 0.65", "H–C 1.22 Å, order 0.64"], "other_bonds_between_the_two": ["Sc–H 2.08 Å, order 0.13"], "charge_on_the_first_reactants_atoms_e": 0.21, "structure_Å": "Sc 0.00 0.00 0.00; C -0.35 1.72 -3.00; H -1.15 2.48 -3.10; H -0.17 1.30 -4.00; H 0.57 2.25 -2.70; N -0.64 0.71 -2.01; C -1.72 -0.05 -2.03; C -2.76 -0.02 -3.12; H -2.55 0.76 -3.87; H -3.76 0.17 -2.69; H -2.81 -0.99 -3.63; N -1.80 -0.87 -0.99; C -2.93 -1.76 -0.85; H -2.75 -2.47 -0.04; H -3.87 -1.22 -0.62; H -3.10 -2.36 -1.77; C 2.42 -0.03 -1.24; H 2.81 0.92 -1.61; C 1.65 -0.99 -2.03; H 1.36 -0.84 -3.06; C 1.33 -2.05 -1.24; H 0.73 -2.91 -1.52; C 1.86 -1.81 0.13; H 2.32 -2.64 0.68; C 2.59 -0.54 0.02; H 3.15 -0.07 0.84; C 0.82 2.23 0.72; H 1.68 2.67 0.21; C 0.86 1.39 1.86; H 1.75 1.09 2.42; C -0.47 1.04 2.20; H -0.78 0.47 3.07; C -1.33 1.64 1.25; H -2.42 1.54 1.22; C -0.54 2.40 0.35; H -0.90 2.97 -0.49; Si -0.90 -1.88 1.86; H -1.05 -3.31 1.42; H -0.21 -2.01 3.19; H -2.29 -1.44 2.20; H 0.87 -1.70 0.84"}], "lowest_complexes_found": [{"what": "the products' complex", "enthalpy_over_the_free_reactants_at_298_K_kJ_mol": {"ωB97M-V": 146.0, "PW6B95-D3(BJ)": 144.5, "PBE0-D3(BJ)": 136.1, "r²SCAN-D4": 148.8, "range": "12.7 kJ/mol, 9% of their mean size", "signs": "agree"}, "entropy_at_298_K_J_mol_K": -135.1, "parting": ["Sc–C 2.98 Å, order 0.13; summed over that group's 5 donor atoms, 0.25", "H–Si 3.24 Å, order 0.00"], "forming": ["Sc–Si 2.70 Å, order 0.82", "H–C 1.11 Å, order 0.90"], "charge_on_the_first_reactants_atoms_e": 0.27}]}], "rates": {"°C": [100, 200, 300, 400], "log10_rate_constant_cm3_per_molecule_and_s": {"ωB97M-V": [-41.0, -35.3, -31.5, -28.8], "PW6B95-D3(BJ)": [-38.4, -33.2, -29.8, -27.4], "PBE0-D3(BJ)": [-36.9, -32.0, -28.8, -26.5], "r²SCAN-D4": [-36.7, -31.9, -28.7, -26.4], "range": [4.3, 3.4, 2.8, 2.4]}, "ωB97M-V_log10_chance_per_collision": [-31.6, -25.9, -22.2, -19.5], "ωB97M-V_limited_at_300_°C_by": "a saddle", "ωB97M-V_tunnelling_factor_at_the_highest_saddle": [1.0, 1.0, 1.0, 1.0]}, "run_times": ["search over shapes, conformers and spins, with the learned potential OrbMol-v2, 2 runs (30 to 36 atoms): 163 to 373 s each on 16 vCPUs (AMD EPYC).", "ωB97X-D3(BJ) relaxations and vibrations, and single points in four functionals, in PySCF, 2 runs (30 to 36 atoms): 4,967 to 10,709 s each on 16 vCPUs (AMD EPYC).", "search over shapes, conformers and spins, with the learned potential OrbMol-v2, 2 runs (5 to 11 atoms): 13 to 20 s each on 4 vCPUs (AMD EPYC, Intel Xeon).", "ωB97X-D3(BJ) relaxations and vibrations, and single points in four functionals, in PySCF, 2 runs (5 to 11 atoms): 24 to 154 s each on 4 vCPUs (AMD EPYC).", "search for a reaction's path, with the learned potential OrbMol-v2, 2 runs (41 atoms): 1,729 to 3,549 s each on 16 vCPUs (AMD EPYC, Intel Xeon).", "ωB97X-D3(BJ) saddle search and vibrations, and single points in four functionals, in PySCF (41 atoms): 7,050 s on 32 vCPUs (AMD EPYC).", "ωB97X-D3(BJ) relaxation of a complex, its vibrations, and single points in four functionals, in PySCF (41 atoms): 14,536 s on 32 vCPUs (AMD EPYC)."]}